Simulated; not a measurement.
{"material": "R3m NiS(11-20) on P-3m1 CaCd₂As₂(0001)", "family": "metals on semiconductors and insulators", "design": {"substrate": "CaCd2As2", "film": "NiS", "fit": 1}, "method": "One abrupt interface between two stoichiometric slabs in vacuum, at 0 K, with the film strained to the substrate. Indices are on the axes of each space group's standard setting. Each crystal was relaxed beforehand in r²SCAN+rVV10 in VASP. The learned potential PET-MAD ranked its faces and endings, and with D3 chose the arrangement, and but for magnetic metals and some other magnets set the film's thinning and inner displacements and each slab's far face, which DFT holds as they are. r²SCAN+rVV10 in our DFT code (PAW, 480 eV, dipole correction) relaxed up to 6 Å on each side of the interface, and the same atoms of each slab alone, for up to three pairs of endings. The values are those of the pair with the highest work of separation less the cost of its two cuts, which is the potential's less what the bare slabs gain in DFT. Band edges are those of the unstrained bulk crystals in HSE06, plus any spin–orbit shift from r²SCAN in VASP, lined up by the atoms' potentials in each slab's middle, and followed to the interface along any field there.", "check_against_measurements": {"summary": "The barriers were compared with published measurements on 249 pairs, whatever face was measured and with a pair's two barriers related by its measured gap, and were 0.45 eV off for electrons and 0.53 for holes (root mean square), with the largest misses on wide gaps. Their differences between two substrates under one metal beat predicting none, though for electrons only narrowly without the gaps of over 5 eV, but those between two metals on one substrate didn't: they were 0.44 eV off against 0.38, though 70% of those measured at 0.2 eV or more had the right sign. The works were compared with those of 62 pairs, mostly from liquid drops on ceramics or glass and then raised by 28% (the median by which the solid metals' calculated surface energies exceed their liquids' measured surface tensions), and were 0.76 J/m² too high on average, most of all on nitrides, SiC and diamond, and their differences were worse than predicting none (1.04 against 0.54 J/m²). The dipole is unchecked. Where two metals' barriers were calculated to differ by 0.65 eV or more, the measured difference was typically a third of that, so a ranking of metals is the calculation's, and may not hold in real contacts. The 25 electron barriers that were calculated at 0.6 eV or less, with 1.5 eV or more for holes, were 0.5 eV too low on average. About a fifth of the library was added after this comparison: most of its magnets, ordered alloys and semimetals, every crystal of over 24 atoms, and those with Pr, Nd or a noble gas. Eleven electron barriers with those metals, seven of them Cr's, were then 0.77 eV off, or 0.43 without Cr on BN, which was 2.2 eV too low. Three more were stopped unfinished.", "properties": {"electron barrier": {"bar": "missed, with an error in a change of substrate of 0.63 eV, against a bar of 0.40 and 1.31 for predicting no change", "least_change_taken_as_resolved": "0.65 eV"}, "hole barrier": {"bar": "missed, with an error in a change of substrate of 0.80 eV, against a bar of 0.40 and 1.71 for predicting no change", "least_change_taken_as_resolved": "0.8 eV"}}, "failed": {"a barrier's change between two metals on one substrate": "an error of 0.44 eV, against a bar of 0.40 and 0.38 for predicting no change", "work of separation": "an error in a change of 1.04 J/m², against a bar of 0.45 and 0.54 for predicting no change"}}, "known_limit": "Against measurements of liquid metals on crystals with a gap, this method's works of separation did worse than predicting no change. They are those of ideal, clean faces, and can be many times the measured ones, above all on diamond, SiC and nitrides.", "warnings": ["Nothing tests how far the two crystals would react in time, or whether this interface could be grown. Other faces, endings or oxygen contents can give very different values."], "caution": "Some of these results are doubtful; see the notes after them.", "substrate": {"formula": "CaCd2As2", "space_group": "P-3m1", "lattice_lengths_A": [4.398, 4.398, 7.155], "face": "(0001)", "cells_in_the_ending": 1, "outer_planes_before_relaxing": "Cd, As at 0.9 Å, Ca at 2.6 Å", "on_the_relaxed_bare_face": "each element's outermost atom lies at a depth of 0.0 Å for Cd, 0.6 Å for As and 2.4 Å for Ca", "hse06_gap_eV": 0.91, "r2scan_rvv10_gap_without_spin_orbit_coupling_eV": 0.77, "spin_orbit_coupling_included": true, "bare_ionisation_energy_eV": 4.22, "bare_electron_affinity_eV": 3.32}, "film": {"formula": "NiS", "space_group": "R3m", "lattice_lengths_A": [9.471, 9.471, 3.118], "face": "(11-20)", "cells_in_the_ending": 1, "outer_planes_before_relaxing": "Ni, S at 0.3 Å, S at 1.9 Å, Ni at 2.2 Å", "on_the_relaxed_bare_face": "each element's outermost atom lies at a depth of 0.0 Å for S and 0.7 Å for Ni", "note": "The lattice lengths are the unstrained crystal's, and the bare levels the strained film's.", "bare_work_function_eV": 5.75}, "fit": "5 cells of NiS(11-20) on 5 of CaCd₂As₂(0001), with [1-105] along [1-100], in 83.7 Å² and 190 atoms; the film is strained by +2.3% and −4.0% in the plane and +0.8% along its normal", "values": {"electron_barrier_eV": 0.95, "hole_barrier_eV": -0.04, "work_of_separation_J_per_m2": 0.74, "shortest_distance_across_A": 2.49, "interface_dipole_eV": 1.48}, "standard_errors": {"work_of_separation_J_per_m2": 0.05, "electron_barrier_eV": 0.2, "hole_barrier_eV": 0.2, "interface_dipole_eV": 0.21, "shortest_distance_across_A": 0.04}, "definitions": {"electron_barrier_eV": "The substrate's conduction edge less the Fermi level.", "hole_barrier_eV": "The Fermi level less the substrate's valence edge.", "work_of_separation_J_per_m2": "The energy to part the interface into two relaxed slabs, with the film still strained.", "shortest_distance_across_A": "The shortest distance between an atom of the substrate and one of the film.", "interface_dipole_eV": "How far joining raises the film's levels against the substrate's, from where a common vacuum level puts them.", "standard_errors": "Rough allowances for tied endings, a field in a slab, charge in r²SCAN's bands or a semimetal's gap on the k-mesh. They aren't statistical, and leave out the method's own error."}, "search": ["the learned potential PET-MAD, with D3's dispersion, relaxed 48 placings of 3 pairs of endings, and has a work of separation of 0.76 J/m² for this one", "CaCd₂As₂ ends, before relaxing and in one cell of its face, in Cd, As at 0.9 Å, Ca at 2.6 Å", "NiS ends, before relaxing and in one cell of its face, in Ni, S at 0.3 Å, S at 1.9 Å, Ni at 2.2 Å"], "other_endings": ["in the same DFT with NiS ending in S, Ni at 0.3 Å, NiS at 1.6 Å, Ni at 2.8 Å, which ranks 0.00 J/m² behind: electron barrier 1.01 eV, hole barrier −0.10 eV, dipole +1.38 eV and work of separation 0.65 J/m², with a bare work function of 5.71 eV for NiS and S–Cd nearest across (its joined cell's furthest atom, of S, moved 0.98 Å; less sure, for charge in r²SCAN's own bands and a negative barrier)", "in the same DFT with NiS ending in NiS, Ni at 1.2 Å, S at 1.6 Å, which ranks 0.15 J/m² behind: electron barrier 0.86 eV, hole barrier 0.04 eV, dipole +1.24 eV and work of separation 0.61 J/m², with a bare work function of 5.42 eV for NiS and Ni–As nearest across (its joined cell's furthest atom, of As, moved 1.04 Å; less sure, for charge in r²SCAN's own bands, a rearranged bare slab and the start of a reaction or of mixing)", "another pair of endings ties with the first, in this ranking or in the potential's alone, so its values could have come first"], "bonding": "shortest distance across 2.49 Å (Ni–As, the film's atom first); contacts within 1.17 times their covalent radii and 0.7 Å of both atoms' shortest: Ni–As 2.4 per nm² at 2.49–2.51 Å, S–Cd 6.0 per nm² at 2.51–2.89 Å, Ni–Cd 4.8 per nm² at 2.75–2.86 Å", "structure": {"cell_A": [[0.0, 7.617, 0.0], [-10.994, -3.808, 0.0], [0.0, 0.0, 56.0]], "symbols": "Cd As Ca As Cd Cd As Ca As Cd Cd As Ca As Cd Cd As Ca As Cd Cd As Ca As Cd Cd As Ca As Cd Cd As Ca As Cd Cd As Ca As Cd Cd As Ca As Cd Cd As Ca As Cd Cd As Ca As Cd Cd As Ca As Cd Cd As Ca As Cd Cd As Ca As Cd Cd As Ca As Cd Cd As Ca As Cd Cd As Ca As Cd Cd As Ca As Cd Cd As Ca As Cd Cd As Ca As Cd Ni S Ni S S Ni Ni S Ni S S Ni Ni S Ni S S Ni Ni S Ni S S Ni Ni S Ni S S Ni Ni S Ni S S Ni Ni S Ni S S Ni Ni S Ni S S Ni Ni S Ni S S Ni Ni S Ni S S Ni Ni S Ni S S Ni Ni S Ni S S Ni Ni S Ni S S Ni Ni S Ni S S Ni Ni S Ni S S Ni", "substrate_atoms": 100, "positions_from_the_learned_potential_A": [[-6.6, 1.27, 7.25], [-8.8, 2.54, 7.82], [-8.79, 0.0, 9.63], [-6.6, 1.27, 11.31], [-8.8, 2.54, 12.22], [-6.6, 1.27, 14.13], [-8.8, 2.54, 15.06], [-8.8, 0.0, 16.75], [-6.6, 1.27, 18.44], [-8.8, 2.54, 19.37], [-6.6, 1.27, 21.28], [-8.8, 2.54, 22.22], [-8.8, 0.0, 23.9], [-6.6, 1.27, 25.59], [-8.8, 2.54, 26.53], [-6.6, 1.27, 28.44], [-8.79, 2.55, 29.3], [-8.79, 0.01, 30.93], [-6.62, 1.3, 32.56], [-8.8, 2.48, 33.41], [-2.2, 1.27, 7.25], [-4.4, 2.54, 7.82], [-4.4, 0.0, 9.63], [-2.2, 1.27, 11.31], [-4.4, 2.54, 12.22], [-2.2, 1.27, 14.13], [-4.4, 2.54, 15.06], [-4.4, 0.0, 16.75], [-2.2, 1.27, 18.44], [-4.4, 2.54, 19.37], [-2.2, 1.27, 21.28], [-4.4, 2.54, 22.22], [-4.4, 0.0, 23.9], [-2.2, 1.27, 25.59], [-4.4, 2.54, 26.53], [-2.2, 1.27, 28.44], [-4.39, 2.53, 29.37], [-4.36, -0.02, 31.16], [-2.15, 1.19, 32.93], [-4.58, 2.53, 33.71], [-4.4, 5.08, 7.25], [-6.6, -1.27, 7.82], [-6.59, 3.81, 9.63], [-4.4, 5.08, 11.31], [-6.6, -1.27, 12.22], [-4.4, 5.08, 14.13], [-6.6, -1.27, 15.06], [-6.6, 3.81, 16.75], [-4.4, 5.08, 18.44], [-6.6, -1.27, 19.37], [-4.4, 5.08, 21.28], [-6.6, -1.27, 22.22], [-6.6, 3.81, 23.9], [-4.4, 5.08, 25.59], [-6.6, -1.27, 26.53], [-4.4, 5.08, 28.44], [-6.57, -1.27, 29.32], [-6.56, 3.82, 31.05], [-4.31, 5.16, 33.11], [-6.77, -1.18, 33.39], [-8.8, -2.54, 7.25], [-0.0, 2.54, 7.82], [-10.99, -3.8, 9.63], [-8.8, -2.54, 11.31], [0.0, 2.54, 12.22], [-8.8, -2.54, 14.13], [0.0, 2.54, 15.06], [0.0, 0.0, 16.75], [-8.8, -2.54, 18.44], [0.0, 2.54, 19.37], [-8.8, -2.54, 21.28], [0.0, 2.54, 22.22], [0.0, 0.0, 23.9], [-8.8, -2.54, 25.59], [0.0, 2.54, 26.53], [-8.8, -2.54, 28.44], [-0.02, 2.54, 29.32], [-0.05, -0.01, 31.02], [-8.83, -2.55, 32.45], [-10.89, -1.24, 33.59], [-0.0, 5.08, 7.25], [-2.2, 6.35, 7.82], [-2.2, 3.81, 9.63], [-0.0, 5.08, 11.31], [-2.2, 6.35, 12.22], [0.0, 5.08, 14.13], [-2.2, 6.35, 15.06], [-2.2, 3.81, 16.75], [0.0, 5.08, 18.44], [-2.2, 6.35, 19.37], [0.0, 5.08, 21.28], [-2.2, 6.35, 22.22], [-2.2, 3.81, 23.9], [0.0, 5.08, 25.59], [-2.2, 6.35, 26.53], [0.0, 5.08, 28.44], [-2.22, 6.34, 29.35], [-2.25, 3.8, 31.18], [-10.96, 1.23, 32.46], [-1.86, 6.24, 33.93], [-0.98, 2.06, 47.99], [-7.47, 4.97, 48.75], [-9.12, -3.12, 47.35], [-1.36, 0.2, 46.96], [-8.69, 3.87, 45.31], [-10.87, -0.73, 44.96], [-10.13, 3.07, 43.72], [-0.26, 1.14, 43.73], [-10.86, -0.71, 42.46], [-8.72, 3.79, 42.12], [-1.03, 0.38, 40.54], [-9.79, 4.23, 40.21], [-0.22, 1.98, 38.95], [-7.98, 4.53, 38.98], [-9.79, -3.35, 37.69], [-1.04, 0.48, 37.24], [-9.18, 4.19, 35.52], [-0.48, 3.18, 36.23], [-5.37, 5.1, 47.99], [-0.87, 4.2, 48.75], [-2.53, 3.74, 47.35], [-5.76, 3.24, 46.96], [-2.1, 3.11, 45.31], [-4.28, 6.13, 44.96], [-3.53, 2.3, 43.72], [-4.66, 4.19, 43.73], [-4.27, -1.47, 42.46], [-2.12, 3.03, 42.12], [-5.42, 3.41, 40.57], [-3.18, 3.48, 40.21], [-4.61, 5.02, 38.97], [-1.39, 3.83, 38.99], [-3.18, 3.55, 37.68], [-5.43, 3.48, 37.44], [-2.5, 3.19, 35.64], [-4.27, -1.39, 35.4], [-9.77, 0.53, 47.99], [-5.27, -0.37, 48.75], [-6.92, -0.83, 47.35], [-10.16, -1.33, 46.96], [-6.5, -1.46, 45.31], [-8.67, 1.56, 44.96], [-7.93, -2.27, 43.72], [-9.06, -0.38, 43.73], [-8.66, 1.58, 42.46], [-6.52, -1.54, 42.12], [-9.81, -1.17, 40.56], [-7.55, -1.1, 40.18], [-8.97, 0.43, 38.94], [-5.76, -0.75, 38.94], [-7.5, -1.01, 37.6], [-9.74, -1.06, 37.41], [-6.41, -1.7, 35.82], [-9.03, 2.21, 36.12], [-3.17, -0.23, 47.99], [-9.67, 2.68, 48.75], [-0.33, 6.02, 47.35], [-3.56, 5.53, 46.96], [-10.89, 1.58, 45.31], [-2.08, 0.8, 44.96], [-1.33, 4.59, 43.72], [-2.46, 6.48, 43.73], [-2.07, 0.81, 42.46], [-10.92, 1.51, 42.12], [-3.22, 5.72, 40.55], [-0.98, 5.78, 40.21], [-2.41, -0.31, 38.91], [-10.18, 2.28, 38.95], [-0.98, 5.79, 37.69], [-3.2, 5.78, 37.3], [-0.03, 5.22, 35.79], [-2.14, 1.11, 35.4], [-7.57, 2.82, 47.99], [-3.07, 1.92, 48.75], [-4.72, 1.45, 47.35], [-7.96, 0.96, 46.96], [-4.3, 0.82, 45.31], [-6.48, 3.84, 44.96], [-5.73, 0.02, 43.72], [-6.86, 1.91, 43.73], [-6.46, 3.86, 42.46], [-4.32, 0.75, 42.12], [-7.61, 1.12, 40.55], [-5.34, 1.18, 40.2], [-6.81, 2.66, 38.98], [-3.56, 1.54, 38.94], [-5.31, 1.23, 37.64], [-7.55, 1.21, 37.25], [-4.29, 0.72, 35.73], [-7.24, 4.04, 36.38]], "relaxed_positions_A": [[-6.6, 1.27, 7.25], [-8.8, 2.54, 7.82], [-8.79, 0.0, 9.63], [-6.6, 1.27, 11.31], [-8.8, 2.54, 12.22], [-6.6, 1.27, 14.13], [-8.8, 2.54, 15.06], [-8.8, 0.0, 16.75], [-6.6, 1.27, 18.44], [-8.8, 2.54, 19.37], [-6.6, 1.27, 21.28], [-8.8, 2.54, 22.22], [-8.8, 0.0, 23.9], [-6.6, 1.27, 25.59], [-8.8, 2.54, 26.53], [-6.6, 1.27, 28.44], [-8.79, 2.55, 29.32], [-8.79, 0.02, 30.93], [-6.58, 1.32, 32.58], [-8.78, 2.48, 33.45], [-2.2, 1.27, 7.25], [-4.4, 2.54, 7.82], [-4.4, 0.0, 9.63], [-2.2, 1.27, 11.31], [-4.4, 2.54, 12.22], [-2.2, 1.27, 14.13], [-4.4, 2.54, 15.06], [-4.4, 0.0, 16.75], [-2.2, 1.27, 18.44], [-4.4, 2.54, 19.37], [-2.2, 1.27, 21.28], [-4.4, 2.54, 22.22], [-4.4, 0.0, 23.9], [-2.2, 1.27, 25.59], [-4.4, 2.54, 26.53], [-2.2, 1.27, 28.44], [-4.38, 2.54, 29.38], [-4.34, -0.02, 31.13], [-2.12, 1.18, 32.94], [-4.5, 2.52, 33.7], [-4.4, 5.08, 7.25], [-6.6, -1.27, 7.82], [-6.59, 3.81, 9.63], [-4.4, 5.08, 11.31], [-6.6, -1.27, 12.22], [-4.4, 5.08, 14.13], [-6.6, -1.27, 15.06], [-6.6, 3.81, 16.75], [-4.4, 5.08, 18.44], [-6.6, -1.27, 19.37], [-4.4, 5.08, 21.28], [-6.6, -1.27, 22.22], [-6.6, 3.81, 23.9], [-4.4, 5.08, 25.59], [-6.6, -1.27, 26.53], [-4.4, 5.08, 28.44], [-6.57, -1.27, 29.34], [-6.56, 3.83, 31.04], [-4.32, 5.16, 33.15], [-6.79, -1.16, 33.39], [-8.8, -2.54, 7.25], [-0.0, 2.54, 7.82], [-10.99, -3.8, 9.63], [-8.8, -2.54, 11.31], [0.0, 2.54, 12.22], [-8.8, -2.54, 14.13], [0.0, 2.54, 15.06], [0.0, 0.0, 16.75], [-8.8, -2.54, 18.44], [0.0, 2.54, 19.37], [-8.8, -2.54, 21.28], [0.0, 2.54, 22.22], [0.0, 0.0, 23.9], [-8.8, -2.54, 25.59], [0.0, 2.54, 26.53], [-8.8, -2.54, 28.44], [-0.02, 2.54, 29.34], [-0.04, -0.02, 31.02], [-8.82, -2.54, 32.46], [-10.88, -1.22, 33.6], [-0.0, 5.08, 7.25], [-2.2, 6.35, 7.82], [-2.2, 3.81, 9.63], [-0.0, 5.08, 11.31], [-2.2, 6.35, 12.22], [0.0, 5.08, 14.13], [-2.2, 6.35, 15.06], [-2.2, 3.81, 16.75], [0.0, 5.08, 18.44], [-2.2, 6.35, 19.37], [0.0, 5.08, 21.28], [-2.2, 6.35, 22.22], [-2.2, 3.81, 23.9], [0.0, 5.08, 25.59], [-2.2, 6.35, 26.53], [0.0, 5.08, 28.44], [-2.21, 6.34, 29.35], [-2.22, 3.81, 31.15], [-10.96, 1.24, 32.49], [-1.88, 6.22, 33.97], [-0.98, 2.06, 48.01], [-7.47, 4.97, 48.77], [-9.13, -3.11, 47.38], [-1.37, 0.2, 46.99], [-8.7, 3.87, 45.33], [-10.88, -0.72, 44.99], [-10.13, 3.07, 43.75], [-0.27, 1.15, 43.75], [-10.87, -0.7, 42.49], [-8.73, 3.8, 42.15], [-1.04, 0.4, 40.56], [-9.79, 4.23, 40.25], [-0.23, 1.98, 38.98], [-7.98, 4.53, 39.0], [-9.79, -3.36, 37.74], [-1.03, 0.52, 37.24], [-9.2, 4.16, 35.52], [-0.46, 3.13, 36.24], [-5.38, 5.11, 48.01], [-0.88, 4.21, 48.77], [-2.53, 3.74, 47.38], [-5.77, 3.25, 46.99], [-2.11, 3.11, 45.33], [-4.28, 6.13, 44.99], [-3.54, 2.31, 43.75], [-4.67, 4.2, 43.75], [-4.27, -1.47, 42.49], [-2.13, 3.04, 42.15], [-5.42, 3.43, 40.61], [-3.18, 3.5, 40.25], [-4.62, 5.02, 38.99], [-1.4, 3.83, 38.99], [-3.2, 3.54, 37.72], [-5.44, 3.46, 37.42], [-2.48, 3.15, 35.68], [-4.31, -1.4, 35.43], [-9.78, 0.54, 48.01], [-5.27, -0.36, 48.77], [-6.93, -0.83, 47.38], [-10.16, -1.32, 46.99], [-6.5, -1.46, 45.33], [-8.68, 1.56, 44.99], [-7.94, -2.26, 43.75], [-9.07, -0.37, 43.75], [-8.67, 1.58, 42.49], [-6.53, -1.53, 42.15], [-9.82, -1.16, 40.59], [-7.57, -1.09, 40.22], [-8.99, 0.44, 38.99], [-5.76, -0.74, 38.98], [-7.51, -1.01, 37.67], [-9.71, -1.09, 37.42], [-6.48, -1.69, 35.83], [-9.05, 2.18, 36.17], [-3.18, -0.22, 48.01], [-9.67, 2.69, 48.77], [-0.33, 6.03, 47.38], [-3.57, 5.53, 46.99], [-10.9, 1.59, 45.33], [-2.09, 0.8, 44.99], [-1.34, 4.59, 43.75], [-2.47, 6.48, 43.75], [-2.07, 0.82, 42.49], [-10.93, 1.51, 42.15], [-3.23, 5.73, 40.57], [-0.98, 5.8, 40.24], [-2.42, -0.29, 38.94], [-10.18, 2.28, 38.96], [-1.01, 5.8, 37.74], [-3.22, 5.77, 37.31], [-0.08, 5.2, 35.85], [-2.28, 1.03, 35.42], [-7.58, 2.82, 48.01], [-3.08, 1.92, 48.77], [-4.73, 1.46, 47.38], [-7.97, 0.96, 46.99], [-4.3, 0.83, 45.33], [-6.48, 3.85, 44.99], [-5.74, 0.02, 43.75], [-6.87, 1.91, 43.75], [-6.47, 3.87, 42.49], [-4.33, 0.75, 42.15], [-7.62, 1.13, 40.6], [-5.35, 1.2, 40.26], [-6.81, 2.67, 39.04], [-3.58, 1.54, 38.96], [-5.35, 1.22, 37.72], [-7.56, 1.24, 37.33], [-4.41, 0.69, 35.79], [-7.24, 3.99, 36.29]], "largest_force_eV_per_A": 0.03}, "notes_on_the_results": {"warnings": ["The Fermi level has reached r²SCAN's own valence band, whose carriers hold it back, so the barriers are less sure. The edges are read just behind the relaxed atoms.", "A negative barrier's size isn't reliable, since the edges were corrected after the charge had settled, and the k-mesh misses the band's extremum. It means that there is little or no barrier, and that the other is about the gap."]}, "run_times": ["structure search with the learned potential PET-MAD and D3 (190 atoms): 379 s on 16 vCPUs (AMD EPYC).", "r²SCAN+rVV10 potentials and edges of a bulk crystal in our DFT code (5 atoms): 4 s on 16 vCPUs (AMD EPYC).", "HSE06 band edges of a bulk crystal in our DFT code (5 atoms): 9 s on 16 vCPUs (AMD EPYC).", "r²SCAN+rVV10 relaxation of a slab in our DFT code, 7 runs (90 to 190 atoms): 34 to 1,029 s each on 16 vCPUs (AMD EPYC, Intel Xeon).", "r²SCAN+rVV10 single point of a slab in our DFT code, 3 runs (190 atoms): 584 to 970 s each on 60 vCPUs (Intel Xeon).", "r²SCAN+rVV10 single point of a slab in our DFT code, 4 runs (90 to 100 atoms): 129 to 205 s each on 16 vCPUs (AMD EPYC, Intel Xeon)."]}